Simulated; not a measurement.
{"property": "segregation of a dopant, solute or vacancy to a planar fault", "host": "Ge", "host_structure": "diamond-cubic", "fault": "extrinsic stacking fault on (1 1 1)", "guest": "Sb on a site of Ge, at a charge of +1", "series": ["Guests on sites of Ge at the extrinsic stacking fault on (1 1 1) in diamond-cubic Ge"], "definition": "A segregation energy is that of the cell with the guest at a site, less that with it at the reference, 11.1 Å from the fault's middle. A negative one means that the fault binds the guest. The cell has a uniform background of opposite charge, and no free carriers. The record is for this charge alone, which needn't be the stable one.", "method": "r²SCAN in VASP 6.6.1, with plane waves and PAW, in a fixed periodic cell of 168 sites, in which the faults lie 23 Å apart and the guest 13.9 Å from its images. The learned potential PET-MAD, which knows no charge, relaxed 24 starts, with the guest or its neighbours pushed off each site. r²SCAN relaxed every atom, from each ideal site, shaken and without symmetry. It took the PAW files Ge and Sb_GW, and our own optimiser moved the atoms. Any Bader charges are critic2's, on VASP's grid, and any moments are within the PAW spheres. The plane waves had a cutoff of 350 eV, with Gaussian smearing of 0.01 eV, and energies are taken to zero width. The k-mesh was 2×2×1, shifted off Γ. Each final structure was run with and without spin, unless it had closed shells and a gap of over 0.4 eV, and the lower state kept. HSE06 and PBEsol repeated the main sites as single points on r²SCAN's structures, at 350 and 350 eV. The structures were scaled by 1.004 for PBEsol, which brings the pure host to that functional's own volume. HSE06 began from r²SCAN's spin, at the one k-point (¼, ¼, ¼) and with a coarser grid for the orbitals, and its energies add r²SCAN's change from those to its own mesh and grid. There is no spin–orbit coupling, and no vibration or temperature. Neighbours are listed out to 3.00 Å, or to 1.22 times the nearest one's distance if that is more. The clean fault's and the perfect crystal's values are from smaller cells, with their own meshes and cutoffs. VASP's warning BRMIX is harmless where it comes from starting a charged cell with neutral atoms' densities.", "known_errors": "No segregation energy has been checked against a measurement. Wider or longer cells moved ten guests' energies by 0.003 eV (3%) on average, and at most by 0.019. A search with about three times the starts, and harder shakes, changed one of 32 cases drawn at random by over 0.01 eV: an interstitial H, by 0.08. None of those guests had a lone pair. Any checks and tests that are quoted were made in another program, our DFT code, on like cells. On 33 cases in semiconductors, the two programs' segregation energies differed on average by 0.005 eV (2%) in r²SCAN and 0.004 (2%) in HSE06, and at most by 0.04 of 1.5 eV.", "segregation_energy_on_the_site_nearest_the_fault's_middle_eV": {"r2SCAN": -0.024, "HSE06": -0.023, "PBEsol": -0.025}, "agreement": "The methods agree on the sign. They span 0.002, or 8% of their mean size.", "lowest_site_near_the_fault": {"height_ang": -2.05, "segregation_energy_eV": {"r2SCAN": -0.054, "HSE06": -0.048, "PBEsol": -0.052}}, "sites": [{"height_ang": -1.23, "segregation_energy_eV": {"r2SCAN": -0.024, "HSE06": -0.023, "PBEsol": -0.025}, "r2SCAN": {"without_the_guest": {"stacking": "cubic", "neighbours_ang": "4 Ge at 2.459"}, "neighbours_ang": "1 Ge at 2.627, 3 Ge at 2.634", "move_off_the_site_ang": 0.0, "bader_charge_e": 0.0, "gap_on_a_mesh_that_misses_the_band_edges_eV": 0.86}}, {"height_ang": -2.05, "segregation_energy_eV": {"r2SCAN": -0.054, "HSE06": -0.048, "PBEsol": -0.052}, "r2SCAN": {"without_the_guest": {"stacking": "hexagonal", "neighbours_ang": "3 Ge at 2.460, 1 Ge at 2.480"}, "neighbours_ang": "3 Ge at 2.637, 1 Ge at 2.656", "move_off_the_site_ang": 0.0, "bader_charge_e": 0.0, "gap_on_a_mesh_that_misses_the_band_edges_eV": 0.86}}, {"height_ang": -4.53, "segregation_energy_eV": {"r2SCAN": -0.05}, "r2SCAN": {"without_the_guest": {"stacking": "hexagonal", "neighbours_ang": "3 Ge at 2.460, 1 Ge at 2.480"}, "neighbours_ang": "3 Ge at 2.636, 1 Ge at 2.655", "move_off_the_site_ang": 0.0, "bader_charge_e": 0.0, "gap_on_a_mesh_that_misses_the_band_edges_eV": 0.85}}, {"height_ang": -5.35, "segregation_energy_eV": {"r2SCAN": -0.023}, "r2SCAN": {"without_the_guest": {"stacking": "cubic", "neighbours_ang": "4 Ge at 2.460"}, "neighbours_ang": "4 Ge at 2.634", "move_off_the_site_ang": 0.01, "bader_charge_e": 0.0, "gap_on_a_mesh_that_misses_the_band_edges_eV": 0.84}}, {"height_ang": -8.63, "segregation_energy_eV": {"r2SCAN": -0.001}, "r2SCAN": {"without_the_guest": {"stacking": "cubic", "neighbours_ang": "4 Ge at 2.460"}, "neighbours_ang": "4 Ge at 2.634", "move_off_the_site_ang": 0.0, "bader_charge_e": 0.0, "gap_on_a_mesh_that_misses_the_band_edges_eV": 0.82}}, {"height_ang": -11.09, "role": "the reference", "stands_at_eV": 0.0, "r2SCAN": {"without_the_guest": {"stacking": "cubic", "neighbours_ang": "4 Ge at 2.460"}, "neighbours_ang": "4 Ge at 2.634", "move_off_the_site_ang": 0.0, "bader_charge_e": 0.0, "gap_on_a_mesh_that_misses_the_band_edges_eV": 0.83}}], "clean_fault_r2SCAN": {"energy_mJ_per_m2": 71.8, "expansion_along_the_normal_ang": 0.043, "volume_for_each_site_ang3": 22.95}, "perfect_crystal_r2SCAN": {"space_group": "Fd-3m (227)", "unstrained_cell_to_which_the_indices_refer": {"a_ang": 5.68, "b_ang": 5.68, "c_ang": 5.68, "alpha": 90.0, "beta": 90.0, "gamma": 90.0}, "bulk_modulus_at_fixed_shape_and_sites_GPa": 73, "unstrained_gap_on_its_own_denser_mesh_eV": 0.37}, "structures_r2SCAN": {"about": "The atoms are those nearest the guest, in Å from it, with z along the fault's normal.", "cell_ang": [[12.049, -6.957, 0.0], [0.0, 13.913, 0.0], [0.0, 0.0, 22.998]], "at_a_height_of_-1.23_ang": ["Sb 0.000 0.000 0.000", "Ge 0.002 0.001 2.627", "Ge -2.147 -1.241 -0.886", "Ge 0.001 2.481 -0.886", "Ge 2.149 -1.241 -0.885", "Ge 2.042 3.508 0.007", "Ge -2.042 1.180 3.303", "Ge 4.059 0.014 0.006", "Ge 0.001 -2.360 3.303", "Ge -4.059 0.014 0.007", "Ge -2.042 3.507 0.007", "Ge 2.045 1.180 3.304", "Ge -2.017 -3.524 0.006", "Ge 2.017 -3.523 0.006", "Ge -2.021 -1.169 -3.356", "Ge 0.002 2.336 -3.356", "Ge 2.025 -1.168 -3.355", "Ge 0.001 0.000 -4.130"], "at_the_reference": ["Sb 0.000 0.000 0.000", "Ge 2.149 1.240 -0.884", "Ge 0.000 -2.482 -0.883", "Ge -2.149 1.240 -0.884", "Ge 0.000 -0.001 2.635", "Ge 2.018 3.522 0.009", "Ge 4.059 -0.013 0.009", "Ge -2.041 -3.509 0.009", "Ge -4.059 -0.013 0.009", "Ge -2.018 3.521 0.008", "Ge 2.041 -3.509 0.009", "Ge -2.042 -1.180 3.308", "Ge 0.001 2.359 3.308", "Ge 2.044 -1.180 3.308", "Ge 2.018 1.166 -3.333", "Ge 0.000 -2.331 -3.332", "Ge -2.018 1.165 -3.334"]}, "run_times": ["r²SCAN relaxation of the perfect crystal, in VASP (2 atoms): 169 s on 16 vCPUs (AMD EPYC).", "r²SCAN relaxation of a fault, with single points of it and of the perfect crystal, in VASP (14 atoms): 325 s on 32 vCPUs (AMD EPYC).", "a search of a guest's sites and forms on the learned potential PET-MAD (168 atoms): 73 s on 16 vCPUs (Intel Xeon).", "r²SCAN runs of the wide cell without a guest, in VASP, 2 runs (168 atoms): 360 to 1,621 s each on 32 vCPUs (AMD EPYC).", "r²SCAN relaxation and single point of a guest at one site, in VASP, 6 runs (168 atoms): 1,042 to 1,729 s each on 32 vCPUs (AMD EPYC).", "HSE06 single points on r²SCAN's structures, in VASP, 3 runs (168 atoms): 1,693 to 2,933 s each on 32 vCPUs (AMD EPYC).", "PBEsol search for the perfect crystal's volume, in VASP (2 atoms): 15 s on 16 vCPUs (AMD EPYC).", "PBEsol single points on r²SCAN's structures, in VASP, 3 runs (168 atoms): 190 to 212 s each on 32 vCPUs (AMD EPYC)."]}